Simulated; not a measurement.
{"series": "Wet etching by OH⁻, with 3 further water molecules: Si(OH)₃ bound to a precursor's leftover group", "what_changes": "the group that leaves", "about": "These values are gathered from the members' own records, and the series may have further members that aren't given here. A pair of members is compared in the methods that have both. The methods disagree on it if two put it in opposite orders, each by more than any stated margin, and it's otherwise too close to tell if one is within that margin. Signs are counted likewise. A percentage is null where the mean size is within the margin. Agreement between methods doesn't show that they're right.", "quantities": [{"quantity": "the free-energy barrier at 25 °C, in kJ/mol, as the largest rise from the separate reactants, their complex or an intermediate", "methods_and_checks": ["Each cluster is a free molecule, whose name gives the bond that breaks after a dash, or as atoms 1 and 2 of its SMILES, and one step's rate isn't a film's etch rate. The functionals' values are def2-TZVPD single points by PySCF 2.15.1, in SMD water unless another continuum is named, on B3LYP-D4's structures, which a learned potential proposed, and with B3LYP-D4's vibrations. Any CCSD(T) is Psi4 1.11's DLPNO, with MP2's correction to the basis limit and ωB97M-V's solvation. The separate reactants are the cluster alone, and the etchant with its waters, each at 1 mol/L but for water, which is pure. Every method's barrier is along the path whose top is the lowest found by ωB97M-V, though it may start from a minimum beside that path, and every method's highest free energy is on that same path, which needn't be the lowest by the other methods. These calculations missed their check against measurements. ωB97M-V's barriers are 13 kJ/mol (17%) off on average for molecules in water, and order 49 of 53 clearly different pairs rightly, but its differences are about as far off as the measured ones are large. Against films' etch rates it's 27 kJ/mol (30%) off for Si, Ge and their compounds, and 44 (54%) too low for metals' oxides. It orders only 24 of 35 clear pairs of films rightly, and wrongly makes nitride faster than silica in dilute HF, and Ge slower than Si in H₂O₂.", "Water's own path also runs in such a bath, so a barrier above water's doesn't mean that this etchant slows the step."], "members": [{"member": "Si(OH)₃–OH", "note": "Associative.", "ωB97M-V": 49.4, "PBE0-D3(BJ)": 54.1, "r²SCAN-D4": 51.3, "LC-ωPBE-D3(BJ)": 49.8, "CCSD(T)": 51.5, "ωB97M-V in C-PCM": 48.3}, {"member": "Si(OH)₃–OCH₃", "note": "Associative.", "ωB97M-V": 47.6, "PBE0-D3(BJ)": 51.9, "r²SCAN-D4": 48.1, "LC-ωPBE-D3(BJ)": 49.2, "CCSD(T)": 51.0, "ωB97M-V in C-PCM": 46.2}, {"member": "Si(OH)₃–OC₂H₅", "note": "Associative.", "ωB97M-V": 48.3, "PBE0-D3(BJ)": 52.9, "r²SCAN-D4": 49.3, "LC-ωPBE-D3(BJ)": 50.0, "CCSD(T)": 51.5, "ωB97M-V in C-PCM": 48.7}, {"member": "Si(OH)₃–OC(O)CH₃", "note": "Associative.", "ωB97M-V": 51.0, "PBE0-D3(BJ)": 54.8, "r²SCAN-D4": 49.8, "LC-ωPBE-D3(BJ)": 51.1, "ωB97M-V in C-PCM": 51.3}], "agreement": {"margin": 4.0, "all methods": {"on_each_member's_sign": {"agree": 4, "disagree": 0}, "on_each_pair's_order": {"agree": 0, "disagree": 0, "too_close_to_tell": 6}}, "PBE0-D3(BJ) against ωB97M-V": {"on_each_member's_sign": {"agree": 4, "disagree": 0}, "on_each_pair's_order": {"agree": 0, "disagree": 0, "too_close_to_tell": 6}, "mean_difference": 4.35, "mean_absolute_difference_as_percent_of_the_mean_size": 8.9, "mean_absolute_difference_in_changes_between_members_as_percent_of_their_mean_size": null}, "r²SCAN-D4 against ωB97M-V": {"on_each_member's_sign": {"agree": 4, "disagree": 0}, "on_each_pair's_order": {"agree": 0, "disagree": 0, "too_close_to_tell": 6}, "mean_difference": 0.55, "mean_absolute_difference_as_percent_of_the_mean_size": 2.3, "mean_absolute_difference_in_changes_between_members_as_percent_of_their_mean_size": null}, "LC-ωPBE-D3(BJ) against ωB97M-V": {"on_each_member's_sign": {"agree": 4, "disagree": 0}, "on_each_pair's_order": {"agree": 0, "disagree": 0, "too_close_to_tell": 6}, "mean_difference": 0.95, "mean_absolute_difference_as_percent_of_the_mean_size": 1.9, "mean_absolute_difference_in_changes_between_members_as_percent_of_their_mean_size": null}, "ωB97M-V in C-PCM against ωB97M-V": {"on_each_member's_sign": {"agree": 4, "disagree": 0}, "on_each_pair's_order": {"agree": 0, "disagree": 0, "too_close_to_tell": 6}, "mean_difference": -0.45, "mean_absolute_difference_as_percent_of_the_mean_size": 1.6, "mean_absolute_difference_in_changes_between_members_as_percent_of_their_mean_size": null}, "CCSD(T) against ωB97M-V": {"on_each_member's_sign": {"agree": 3, "disagree": 0}, "on_each_pair's_order": {"agree": 0, "disagree": 0, "too_close_to_tell": 3}, "mean_difference": 2.9, "mean_absolute_difference_as_percent_of_the_mean_size": 6.0, "mean_absolute_difference_in_changes_between_members_as_percent_of_their_mean_size": null}}}, {"quantity": "the path's highest free energy above the separate reactants at 25 °C, in kJ/mol", "methods_and_checks": ["Each cluster is a free molecule, whose name gives the bond that breaks after a dash, or as atoms 1 and 2 of its SMILES, and one step's rate isn't a film's etch rate. The functionals' values are def2-TZVPD single points by PySCF 2.15.1, in SMD water unless another continuum is named, on B3LYP-D4's structures, which a learned potential proposed, and with B3LYP-D4's vibrations. Any CCSD(T) is Psi4 1.11's DLPNO, with MP2's correction to the basis limit and ωB97M-V's solvation. The separate reactants are the cluster alone, and the etchant with its waters, each at 1 mol/L but for water, which is pure. Every method's barrier is along the path whose top is the lowest found by ωB97M-V, though it may start from a minimum beside that path, and every method's highest free energy is on that same path, which needn't be the lowest by the other methods. These calculations missed their check against measurements. ωB97M-V's barriers are 13 kJ/mol (17%) off on average for molecules in water, and order 49 of 53 clearly different pairs rightly, but its differences are about as far off as the measured ones are large. Against films' etch rates it's 27 kJ/mol (30%) off for Si, Ge and their compounds, and 44 (54%) too low for metals' oxides. It orders only 24 of 35 clear pairs of films rightly, and wrongly makes nitride faster than silica in dilute HF, and Ge slower than Si in H₂O₂.", "Water's own path also runs in such a bath, so a barrier above water's doesn't mean that this etchant slows the step."], "members": [{"member": "Si(OH)₃–OH", "ωB97M-V": 40.3, "PBE0-D3(BJ)": 45.2, "LC-ωPBE-D3(BJ)": 48.3, "CCSD(T)": 43.3, "ωB97M-V in C-PCM": 36.1}, {"member": "Si(OH)₃–OCH₃", "ωB97M-V": 37.3, "PBE0-D3(BJ)": 42.0, "r²SCAN-D4": 32.4, "LC-ωPBE-D3(BJ)": 46.5, "CCSD(T)": 42.0, "ωB97M-V in C-PCM": 33.7}, {"member": "Si(OH)₃–OC₂H₅", "ωB97M-V": 39.1, "PBE0-D3(BJ)": 44.4, "r²SCAN-D4": 34.9, "LC-ωPBE-D3(BJ)": 48.9, "CCSD(T)": 43.3, "ωB97M-V in C-PCM": 36.7}, {"member": "Si(OH)₃–OC(O)CH₃", "ωB97M-V": 30.0, "PBE0-D3(BJ)": 30.8, "r²SCAN-D4": 22.6, "LC-ωPBE-D3(BJ)": 36.2, "ωB97M-V in C-PCM": 24.1}]}]}